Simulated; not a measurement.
{"formula": "CeH2Br", "space_group": "R-3m", "property": "a calculation that gave no result", "of": {"calculation": "relaxation and ground state"}, "method": {"name": "r²SCAN+rVV10", "program": "dft"}, "structure": {"cell": {"a": 3.972, "c": 32.395}, "sites": [["Ce", "6c", 0, 0, 0.114], ["H", "6c", 0, 0, 0.1879], ["H", "6c", 0, 0, 0.4544], ["Br", "6c", 0, 0, 0.2808]], "relaxed_in": null, "starting_structure": "a guess, made by putting other elements into another crystal's structure, and relaxing or resizing it with learned potentials"}, "notes_on_the_results": {"notes": ["The electrons settled in another state when the bands were calculated."]}, "run_times": {"relaxation_and_ground_state": ["The learned potential PET-MAD, first guess at the structure, which DFT may not use (8 atoms): 11 s on 4 vCPUs (Intel Xeon).", "r²SCAN+rVV10 single point, 5 runs (8 atoms, spin-polarised): from 35 s (100 k-points) to 95 s (169 k-points, light settings) on 4 vCPUs (Intel Xeon), summing to 5.0 min.", "r²SCAN+rVV10 single point, 7 runs (spin-polarised): from 18 s (16 atoms, 100 k-points, light settings) to 2.9 min (16 atoms, 98 k-points, light settings) on 16 vCPUs (Intel Xeon), summing to 9.8 min.", "r²SCAN+rVV10 relaxation, 4 runs (spin-polarised): from 2.5 min (8 atoms, 338 k-points, 10 steps) to 8.3 min (16 atoms, 144 k-points, 6 steps) on 16 vCPUs (Intel Xeon), summing to 19 min.", "r²SCAN+rVV10 single point (8 atoms, 169 k-points, light settings): 7 s on 4 vCPUs (Intel Xeon).", "r²SCAN+rVV10 single point with band energies, 4 runs (16 atoms, 144 k-points, bands at 159 k-points, spin-polarised): 3.3 to 7.6 min each on 16 vCPUs (Intel Xeon), summing to 18 min.", "r²SCAN+rVV10 single point with band energies (16 atoms, 144 k-points, bands at 159 k-points, spin-polarised): 6.1 min on 32 vCPUs (Intel Xeon).", "Together these used 16 vCPU-hours."]}}